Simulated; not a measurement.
{"formula": "K2SrNb6F18", "space_group": "R-3", "property": "effective masses", "method": {"name": "r²SCAN without spin–orbit coupling or phonons, as the bare bands' conductivity masses, averaged over each edge's carriers at 300 K", "program": "The DFT code and BoltzTraP2 26.3.1"}, "notes": ["A carrier's mass is the harmonic mean over directions.", "The distance to the next band is the least at one k-point, among the states within 0.1 eV of the edge.", "A density-of-states mass gives the effective density of states at 300 K, and can lie under the conductivity mass where a band isn't parabolic.", "Values are capped at 50 mₑ. A heavier mass is only rough, and the interpolation's noise can make it far too light.", "Coordinates of k are in the reciprocal axes of the conventional cell.", "The remaining notes are on the crystal's structure and ground state.", "The gap of a halide in r²SCAN is typically 25 to 35% too narrow, by our tests."], "caution": "Some of these results are doubtful; see the notes after them.", "structure": {"cell": {"a": 7.886, "c": 22.657}, "sites": [["K", "6c", 0, 0, 0.2781], ["Sr", "3a", 0, 0, 0], ["Nb", "18f", 0.0397, 0.2186, 0.5494], ["F", "18f", 0.0414, 0.2313, 0.392], ["F", "18f", 0.0459, 0.2711, 0.9383], ["F", "18f", 0.062, 0.2397, 0.1684]], "relaxed_in": "r²SCAN", "starting_structure": "a guess, made by putting other elements into another crystal's structure, and relaxing or resizing it with learned potentials"}, "values": {"electron_mass_mₑ": "over 50", "electron_masses_by_direction_mₑ": {"in the ab plane": "over 50", "along c": "over 50"}, "electron_density_of_states_mass_mₑ": 38, "effective_density_of_conduction_states_at_300_K_per_cm3": 5.9e+21, "conduction_bottom_at": "zone-boundary point k = (0.5, 0, 0.5)", "distance_to_the_next_conduction_band_eV": 0.03, "hole_mass_mₑ": "over 50", "hole_masses_by_direction_mₑ": {"in the ab plane": "over 50", "along c": "over 50"}, "hole_density_of_states_mass_mₑ": 29, "effective_density_of_valence_states_at_300_K_per_cm3": 3.9e+21, "valence_top_at": "zone-boundary point k = (0, 0, 1.5)", "distance_to_the_next_valence_band_eV": 1.04}, "ground_state": {"method": "r²SCAN", "program": "dft", "energy_above_hull_meV_per_atom": 0, "magnetic_order": "none"}, "notes_on_the_results": {"notes": ["The conduction band comes within 0.02 eV of its bottom at the zone-boundary point k = (0, 0.5, 1) too.", "Electrons, whose edge lies at the zone-boundary point k = (0.5, 0, 0.5): 230 mₑ in the ab plane and 3700 along c, with a harmonic mean of 340. Their band comes within 0.02 eV of that edge at the zone-boundary point k = (0, 0.5, 1), where the gap counts as direct. Their density-of-states mass, with all bands and valleys, is 38.1 mₑ. At the edge's own wavevector, the next band lies 0.03 eV higher. Among the states within 0.1 eV of the edge, that vertical distance is no smaller.", "The valence band comes within 0.02 eV of its top at the zone-boundary point k = (0, 0.5, 1) too.", "Holes, whose edge lies at the zone-boundary point k = (0, 0, 1.5): 780 mₑ in the ab plane and 220 along c, with a harmonic mean of 420. Their band comes within 0.02 eV of that edge at the zone-boundary point k = (0, 0.5, 1), where the gap counts as direct. Their density-of-states mass, with all bands and valleys, is 29.0 mₑ. At the edge's own wavevector, the next band lies 1.08 eV lower. Among the states within 0.1 eV of the edge, that vertical distance falls to about 1.04 eV.", "The interpolation failed our checks on a uniform k-mesh of 162 points, so these masses are from one of 432, with any finer points near the band edges."], "on_the_method": {"known_error": "We have no test on bands as narrow as its electrons' and holes', whose masses depend strongly on the functional, and whose real carriers often hop as small polarons."}}, "run_times": {"this_property": ["r²SCAN single point with band energies, 8 runs (27 atoms, 25 k-points): from 15 s (bands at 40 k-points) to 1.8 min (bands at 320 k-points) on 16 vCPUs, summing to 5.3 min.", "r²SCAN single point with band energies, 2 runs (27 atoms, 25 k-points, bands at 2 k-points): 14 to 15 s each on 4 vCPUs (Intel Xeon).", "BoltzTraP2, band interpolation and Boltzmann transport, 2 runs (27 atoms, 9 bands): 4 s (30 irreducible k-points) and 4 s (74 irreducible k-points) on 4 vCPUs (Intel Xeon).", "Together these used 87 vCPU-minutes."]}}